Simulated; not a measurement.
{"property": "nucleation of a metal on a surface: a small cluster, flat against heaped", "metal": "Pd", "atoms": 5, "substrate": "bare wurtzite ZnO(10-10)", "series": ["Pd clusters on bare wurtzite ZnO(10-10), by the number of atoms", "Clusters of 5 atoms on bare wurtzite ZnO(10-10), by the metal", "Clusters of 5 Pd atoms, by the substrate"], "slab": "The slab was cut from the bulk crystal, with 4 bilayers, of which the lowest 2 are held. Its back is bare and relaxed. Its cell has 128 atoms.", "method": "Plane-wave PAW DFT, with a dipole correction, a 2×2 k-mesh shifted off Γ and 0.03 eV of Gaussian smearing, from which the energies are extrapolated to none. r²SCAN+rVV10 (cutoff 570 eV) chose the structures. PBEsol (510 eV) and rev-vdW-DF2 (510 eV) relaxed those again wherever they give a value, with no wider search. All are on r²SCAN+rVV10's lattice. In the DFT code each final energy had a search for lower electronic states with collinear spins, which doesn't try every magnetic order. There is no spin–orbit, zero-point or thermal term, and no vibrations were calculated. The free atom is in each method's lowest state, which needn't be the real atom's.", "search": "The learned potentials PET-MAD-S v1.6.0 and PET-OMat-S v1.0.0 (with D3) and a third one relaxed 470 random, grown and altered starts, and any that split or came within 4.3 Å of its periodic image was dropped. r²SCAN+rVV10 at 450 eV on a 1×1 k-mesh shifted off Γ began to relax 24 of their low structures, and went on with 6, of which 3 had the full settings. A potential also chose some of the relaxations' steps, but every structure here ends on DFT's own forces (at most 0.06 eV/Å, or 0.08 in the other relaxed methods).", "definitions": "A cluster is heaped if an atom sits on top of others, or stands over 1.2 Å above one and clearly further from the slab, so an upright one counts. Any other is called flat, and can be tilted, puckered or even three-dimensional. Either may be a saddle. One under which a bond of the slab has parted counts apart, as reacted. Reactions, alloying and defects weren't searched for. But for their difference, the energies are of the lower of flat and heaped, and a positive binding is a gain.", "known_errors": "This method missed our own marks against measurements. In r²SCAN+rVV10, dimers' binding on metals had a median error of 47% (0.09 eV; always guessing the measured median gives 34%), too strong in 6 of 14, with the right sign in 10 of 11 changes over 0.1 eV. Lone atoms' binding, nearly all on metals, had a median error of 26% (0.53 eV; always guessing the measured median gives 15%), too strong in 21 of 26, with the right sign in 48 of 62 changes over 0.1 eV. Whether the flat cluster of six is the lower gave the observed wetting in 50 of 59 pairs, and wrongly said 'wets' in 9 and 'does not wet' in 0, while guessing that metals alone are wetted gets 50. No nitride, silica or passivated face was among these. A search of twice the effort from another seed, on 25 random pairs of this sort, ended over 0.1 eV lower for 8 of 129 structures and as much higher for 1 (by at most 1.2 eV, or 11% of that one's binding against free atoms). It found 6 forms that the first hadn't, and missed 3. With a denser mesh (and a metal one layer thicker) or a wider sheet, the binding per atom of 12 clusters of four against free atoms moved by at most 0.09 eV (2%). Heaped less flat moved by at most 0.11 eV (10% of its mean size), but for one case whose new search missed the lowest heap, by 2.0 eV.", "doubts": ["Bulk Pd is magnetic in r²SCAN+rVV10, which the real metal isn't."], "note": "Its flat form's atoms differ in height by 0.9 Å, so that form isn't a level layer.", "energies_eV": {"heaped less flat, for the whole cluster (positive if flat is lower)": {"r²SCAN+rVV10": -0.18, "PBEsol": -0.06, "rev-vdW-DF2": -0.04}, "binding per atom, against lone adatoms": {"r²SCAN+rVV10": 0.9, "PBEsol": 0.98, "rev-vdW-DF2": 0.81}, "binding of the last atom, against a lone adatom": {"r²SCAN+rVV10": 1.26, "PBEsol": 1.41, "rev-vdW-DF2": 1.19}, "energy per atom over the bulk metal": {"r²SCAN+rVV10": 1.32, "PBEsol": 1.39, "rev-vdW-DF2": 1.26}, "binding per atom, against free atoms": {"r²SCAN+rVV10": 3.12, "PBEsol": 3.05, "rev-vdW-DF2": 2.77}, "binding against two clusters, of 3 and 2 atoms": {"r²SCAN+rVV10": 1.8, "PBEsol": 2.16, "rev-vdW-DF2": 1.82}}, "agreement_on_the_sign": {"heaped less flat, for the whole cluster (positive if flat is lower)": "too close to tell, as a value is within 0.05 eV of zero", "binding per atom, against lone adatoms": "all 3 methods agree"}, "structures_in_r²SCAN+rVV10": {"surface_cell_ang": [[12.9, 0.0], [0.0, 10.39]], "flat": {"shape": "planar", "raised_atoms": 0, "distances_between_neighbours_ang": [2.5, 2.52, 2.53, 2.56, 2.59, 2.68, 2.79], "each_atom's_nearest_in_the_slab_ang": ["O 2.12", "O 2.08", "Zn 2.56, Zn 2.70", "Zn 2.70, Zn 2.97", "O 2.12"], "heights_over_the_clean_slab's_highest_atom_but_H_ang": [1.55, 1.45, 2.09, 2.39, 1.57], "largest_move_of_a_slab_atom_but_H_ang": 0.45, "bader_charge_e": 0.18, "atoms'_Hirshfeld_moments_muB": [0.0, 0.0, 0.0, 0.0, 0.0], "moment_of_the_cell_muB": 0.0, "highest_filled_and_lowest_empty_level_on_the_mesh_from_the_vacuum_eV": [-5.14, -4.52], "binding_within_the_cluster_lifted_off_and_frozen_eV": 8.59, "binding_of_that_frozen_cluster_to_the_slab_eV": 6.83, "distance_to_its_periodic_image_ang": 7.9, "atoms_from_its_middle_ang": ["Pd -2.54 -0.86 -0.26", "Pd -0.04 -0.90 -0.36", "Pd 1.37 1.42 0.28", "Pd -1.27 1.17 0.58", "Pd 2.48 -0.83 -0.24"], "nearest_slab_atoms_ang": ["O -0.01 -2.31 -1.89", "O -3.25 -2.17 -1.76", "O 3.19 -2.16 -1.74", "Zn -3.11 1.11 -1.76", "Zn 3.06 1.09 -1.81", "Zn -0.05 1.20 -1.83", "Zn -1.62 -1.46 -2.74", "Zn 1.58 -1.45 -2.74", "O -0.02 3.13 -1.85", "O -1.60 0.47 -2.89", "O 1.52 0.47 -2.91", "O 3.18 2.98 -1.75", "Zn -4.89 -1.49 -2.62"]}, "heaped": {"shape": "three-dimensional", "raised_atoms": 1, "distances_between_neighbours_ang": [2.52, 2.54, 2.57, 2.57, 2.61, 2.61, 2.84, 2.84], "each_atom's_nearest_in_the_slab_ang": ["O 2.20", "O 2.26, Zn 2.42", "O 2.20", "Zn 4.08", "O 2.26, Zn 2.42"], "heights_over_the_clean_slab's_highest_atom_but_H_ang": [1.69, 2.05, 1.69, 3.62, 2.05], "largest_move_of_a_slab_atom_but_H_ang": 0.35, "bader_charge_e": 0.19, "atoms'_Hirshfeld_moments_muB": [-0.4, 0.4, -0.4, 0.0, 0.4], "moment_of_the_cell_muB": 0.0, "highest_filled_and_lowest_empty_level_on_the_mesh_from_the_vacuum_eV": [-4.55, -4.1], "binding_within_the_cluster_lifted_off_and_frozen_eV": 9.69, "binding_of_that_frozen_cluster_to_the_slab_eV": 5.91, "distance_to_its_periodic_image_ang": 7.6, "atoms_from_its_middle_ang": ["Pd -1.27 -1.37 -0.53", "Pd -1.26 1.45 -0.17", "Pd 1.27 -1.37 -0.53", "Pd 0.00 -0.16 1.40", "Pd 1.26 1.45 -0.17"], "nearest_slab_atoms_ang": ["O 1.63 -2.78 -2.18", "O -1.63 -2.78 -2.18", "O 1.63 2.39 -2.19", "O -1.63 2.39 -2.19", "Zn -1.56 0.40 -2.33", "Zn 1.57 0.39 -2.33", "Zn 0.00 -2.10 -3.06", "Zn -3.26 -2.13 -3.06", "Zn 3.26 -2.13 -3.06", "O 0.00 -0.17 -3.36"]}}, "lone_adatom": {"binding_against_the_free_atom_eV": {"r²SCAN+rVV10": 2.22, "PBEsol": 2.07, "rev-vdW-DF2": 1.96}, "in_r²SCAN+rVV10": {"each_atom's_nearest_in_the_slab_ang": ["O 2.05"], "heights_over_the_clean_slab's_highest_atom_but_H_ang": [1.57], "largest_move_of_a_slab_atom_but_H_ang": 0.38, "bader_charge_e": 0.07, "atoms'_Hirshfeld_moments_muB": [0.0], "moment_of_the_cell_muB": 0.0, "highest_filled_and_lowest_empty_level_on_the_mesh_from_the_vacuum_eV": [-5.11, -3.96]}}, "free_atom's_unpaired_electrons": {"r²SCAN+rVV10": 0.0, "PBEsol": 0.0, "rev-vdW-DF2": 0.0, "HSE06+D3(BJ)": 0.0}, "bulk_metal_cohesive_energy_eV": {"r²SCAN+rVV10": 4.44, "PBEsol": 4.44, "rev-vdW-DF2": 4.02}, "clean_slab_in_r²SCAN+rVV10": {"band_edges_from_the_vacuum_on_a_2x2_mesh_through_Gamma_eV": [-5.91, -4.65]}, "other_runs": "Those of the lone adatom, the clean slab and the other references are in this pair's record of two atoms, and each smaller cluster's in its own.", "run_times": ["relaxations with a learned potential, and not DFT, 5 runs (133 atoms): 1 to 24 s each on one shared H100.", "search for a cluster's structures on the learned potential PET-MAD-S v1.6.0 (133 atoms): 757 s on 8 vCPUs (AMD EPYC).", "search for a cluster's structures on the learned potential PET-OMat-S v1.0.0 (133 atoms): 647 s on 8 vCPUs (AMD EPYC).", "r²SCAN+rVV10 points of a first look at a cluster, in the DFT code, 9 runs (133 atoms): 177 to 494 s each on 8 vCPUs (AMD EPYC, Intel Xeon).", "r²SCAN+rVV10 points of a first look at a cluster (first steps chosen on PET-MAD-S v1.6.0, corrected to them), in the DFT code, 6 runs (133 atoms): 256 to 538 s each on 8 vCPUs (AMD EPYC, AMD EPYC 9755, Intel Xeon).", "r²SCAN+rVV10 points of a first look at a cluster (first steps chosen on PET-OMat-S v1.0.0, corrected to them), in the DFT code, 9 runs (133 atoms): 139 to 644 s each on 8 vCPUs (AMD EPYC, AMD EPYC 9755, Intel Xeon).", "r²SCAN+rVV10 points that relax a cluster (first steps chosen on PET-MAD-S v1.6.0, corrected to them), in the DFT code, 3 runs (133 atoms): 57 to 106 s each on 8 vCPUs (AMD EPYC).", "r²SCAN+rVV10 points that relax a cluster (first steps chosen on PET-OMat-S v1.0.0, corrected to them), in the DFT code (133 atoms): 54 s on 8 vCPUs (AMD EPYC).", "r²SCAN+rVV10 points that relax a cluster, in the DFT code, 2 runs (133 atoms): 45 to 46 s each on 8 vCPUs (AMD EPYC).", "r²SCAN+rVV10 points that relax a cluster, with the search for lower states (first steps chosen on PET-MAD-S v1.6.0, corrected to them), in the DFT code, 2 runs (133 atoms): 875 to 1,932 s each on 16 vCPUs (AMD EPYC).", "r²SCAN+rVV10 points that relax a cluster, with the search for lower states, in the DFT code (133 atoms): 1,286 s on 16 vCPUs (Intel Xeon).", "PBEsol points that relax a cluster, with the search for lower states, in the DFT code (133 atoms): 334 s on 16 vCPUs (AMD EPYC).", "rev-vdW-DF2 points that relax a cluster, with the search for lower states, in the DFT code (133 atoms): 464 s on 16 vCPUs (Intel Xeon).", "r²SCAN+rVV10 single points of a cluster lifted off its slab, with the search for lower states, in the DFT code, 2 runs (5 atoms): 196 to 197 s each on 8 vCPUs (Intel Xeon).", "PBEsol points that relax a cluster, with the search for lower states (first steps chosen on PET-MAD-S v1.6.0, corrected to them), in the DFT code (133 atoms): 401 s on 16 vCPUs (AMD EPYC).", "rev-vdW-DF2 points that relax a cluster, with the search for lower states (first steps chosen on PET-MAD-S v1.6.0, corrected to them), in the DFT code (133 atoms): 694 s on 16 vCPUs (AMD EPYC)."]}